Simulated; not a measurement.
{"material": "Rh2Si", "structure_type": "space group Pnma", "space_group": "Pnma (62)", "method": "Plane-wave PAW DFT, on a perfect, fully ordered crystal. r²SCAN, PBEsol and RPBE each relaxed it at 0 K within its space group, and searched its primitive cell for a lower electronic or magnetic state. Each keeps its own lattice. The main method is r²SCAN, whose lattice and moments any further method takes, with no such search. Spin–orbit coupling is left out unless it's named. The values are thermal means at 295 K over the interpolated bands' Fermi surface, of both spins. ρλ is the resistivity times the mean free path if every state has the same path, and at equal specularity and reflection a lower one usually means that walls and grain boundaries cost less. Its mean is that of the mean conductivity. The ballistic conductance is per area of the named plane. Sheets are counted in the double-zone scheme where the space group sticks bands together. A separate HSE06 run did search for a lower state, and the doubts give its result. These values have no lab check of their own.", "conventional_cell_by_method": {"r²SCAN": {"a_A": 5.4601, "b_A": 3.9227, "c_A": 7.3621}, "PBEsol": {"a_A": 5.3588, "b_A": 3.9233, "c_A": 7.3951}, "RPBE": {"a_A": 5.5297, "b_A": 3.9773, "c_A": 7.4527}}, "primitive_cell_in_r²SCAN": {"vectors_A": [[5.4601, 0.0, 0.0], [0.0, 3.9227, 0.0], [0.0, 0.0, 7.3621]], "fractional_sites": [["Si", 0.7764, 0.25, 0.3936], ["Si", 0.2236, 0.75, 0.6064], ["Si", 0.2764, 0.25, 0.1064], ["Si", 0.7236, 0.75, 0.8936], ["Rh", 0.0265, 0.75, 0.3041], ["Rh", 0.9735, 0.25, 0.6959], ["Rh", 0.5265, 0.75, 0.1959], ["Rh", 0.4735, 0.25, 0.8041], ["Rh", 0.3414, 0.25, 0.43], ["Rh", 0.6586, 0.75, 0.57], ["Rh", 0.8414, 0.25, 0.07], ["Rh", 0.1586, 0.75, 0.93]]}, "doubts": ["Some of these results are doubtful; see the notes after them."], "by_method": {"r²SCAN": {"rho_lambda_1e-16_ohm_m2": {"along a": 15.5, "along b": 16.0, "along c": 11.4, "mean": 14.0}, "ballistic_conductance_1e15_S_m2": {"(001)": 0.59, "(100)": 0.505, "(010)": 0.486, "(110)": 0.491, "(101)": 0.549, "(011)": 0.529, "(111)": 0.516, "mean over all planes": 0.537}, "area_of_both_spins_per_A2": 21.9, "mean_speed_1e5_m_s": 2.83, "states_per_eV_and_atom": 0.768}, "PBEsol": {"rho_lambda_1e-16_ohm_m2": {"along a": 13.0, "along b": 15.0, "along c": 11.8, "mean": 13.1}, "ballistic_conductance_1e15_S_m2": {"(001)": 0.586, "(100)": 0.578, "(010)": 0.521, "(110)": 0.535, "(101)": 0.593, "(011)": 0.558, "(111)": 0.552, "mean over all planes": 0.571}, "area_of_both_spins_per_A2": 23.3, "mean_speed_1e5_m_s": 2.81, "states_per_eV_and_atom": 0.789}, "RPBE": {"rho_lambda_1e-16_ohm_m2": {"along a": 15.5, "along b": 16.4, "along c": 11.3, "mean": 14.0}, "ballistic_conductance_1e15_S_m2": {"(001)": 0.591, "(100)": 0.505, "(010)": 0.479, "(110)": 0.484, "(101)": 0.55, "(011)": 0.526, "(111)": 0.511, "mean over all planes": 0.535}, "area_of_both_spins_per_A2": 21.8, "mean_speed_1e5_m_s": 2.56, "states_per_eV_and_atom": 0.891}, "r²SCAN with spin–orbit coupling": {"rho_lambda_1e-16_ohm_m2": {"along a": 16.4, "along b": 16.4, "along c": 12.5, "mean": 14.9}, "ballistic_conductance_1e15_S_m2": {"(001)": 0.543, "(100)": 0.475, "(010)": 0.465, "(110)": 0.47, "(101)": 0.509, "(011)": 0.501, "(111)": 0.488, "mean over all planes": 0.504}, "area_of_both_spins_per_A2": 20.5, "mean_speed_1e5_m_s": 2.65, "states_per_eV_and_atom": 0.773}, "LAK": {"rho_lambda_1e-16_ohm_m2": {"along a": 16.1, "along b": 16.0, "along c": 11.5, "mean": 14.2}, "ballistic_conductance_1e15_S_m2": {"(001)": 0.585, "(100)": 0.489, "(010)": 0.481, "(110)": 0.485, "(101)": 0.536, "(011)": 0.523, "(111)": 0.509, "mean over all planes": 0.529}, "area_of_both_spins_per_A2": 21.5, "mean_speed_1e5_m_s": 2.84, "states_per_eV_and_atom": 0.758}, "TASK": {"rho_lambda_1e-16_ohm_m2": {"along a": 15.7, "along b": 16.2, "along c": 10.9, "mean": 13.8}, "ballistic_conductance_1e15_S_m2": {"(001)": 0.61, "(100)": 0.5, "(010)": 0.484, "(110)": 0.489, "(101)": 0.558, "(011)": 0.533, "(111)": 0.518, "mean over all planes": 0.544}, "area_of_both_spins_per_A2": 22.2, "mean_speed_1e5_m_s": 2.92, "states_per_eV_and_atom": 0.778}, "HSE06": {"rho_lambda_1e-16_ohm_m2": {"along a": 18.2, "along b": 17.5, "along c": 13.4, "mean": 16.1}, "ballistic_conductance_1e15_S_m2": {"(001)": 0.512, "(100)": 0.43, "(010)": 0.43, "(110)": 0.437, "(101)": 0.467, "(011)": 0.465, "(111)": 0.456, "mean over all planes": 0.467}, "area_of_both_spins_per_A2": 19.0, "mean_speed_1e5_m_s": 3.58, "states_per_eV_and_atom": 0.512}}, "mean_rho_lambda": {"range_across_methods_as_percent_of_their_mean": 21.0, "over_copper's_in_the_same_functional": {"r²SCAN": 2.12, "PBEsol": 2.01, "RPBE": 2.03, "r²SCAN with spin–orbit coupling": 2.26, "LAK": 2.15, "TASK": 2.1, "HSE06": 2.44}}, "sheets_in_r²SCAN_at_0_K_with_at_least_1_percent_of_the_area": [{"copies": 1, "form": "open", "percent_of_the_area": 48.0, "mean_speed_1e5_m_s": 2.5}, {"copies": 2, "form": "closed, around electrons", "percent_of_the_area": 42.0, "mean_speed_1e5_m_s": 3.11}, {"copies": 2, "form": "closed, around electrons", "percent_of_the_area": 7.6, "mean_speed_1e5_m_s": 2.01}, {"copies": 2, "form": "closed, around electrons", "percent_of_the_area": 1.7, "mean_speed_1e5_m_s": 3.97}], "percent_of_the_projected_states_within_0.1_eV_of_the_Fermi_level_in_r²SCAN": {"Si s": 1, "Si p": 6, "Rh s": 2, "Rh p": 1, "Rh d": 89}, "notes_on_the_results": {"doubts": ["In HSE06 the program warned of a possible lower state, with a gap or unpaired spins, though true metals can get that warning too. A search of the primitive cell found one 1.1 meV an atom lower, with moments of up to 0.27 µB. All other HSE06 values here are of the higher state. In HSE06 the lower one's mean ρλ is 16.2e-16 Ω m², or 1.01 times the higher one's. Hybrids tend to overstate metals' magnetism, and no finer mesh was tried, so the real crystal may have no such state."]}, "run_times": ["r²SCAN relaxation of the crystal, with a search for lower electronic states, in the DFT code (12 atoms): 166 s on 16 vCPUs (AMD EPYC).", "PBEsol relaxation of the crystal, with a search for lower electronic states, in the DFT code (12 atoms): 95 s on 32 vCPUs (AMD EPYC).", "RPBE relaxation of the crystal, with a search for lower electronic states, in the DFT code (12 atoms): 81 s on 32 vCPUs (AMD EPYC).", "r²SCAN Fermi surface, in the DFT code (12 atoms): 53 s on 16 vCPUs (AMD EPYC).", "PBEsol Fermi surface, in the DFT code (12 atoms): 19 s on 16 vCPUs (AMD EPYC).", "RPBE Fermi surface, in the DFT code (12 atoms): 31 s on 16 vCPUs (AMD EPYC).", "r²SCAN with spin–orbit coupling Fermi surface, in the DFT code (12 atoms): 155 s on 16 vCPUs (AMD EPYC).", "LAK Fermi surface, in the DFT code (12 atoms): 39 s on 16 vCPUs (AMD EPYC).", "TASK Fermi surface, in the DFT code (12 atoms): 40 s on 16 vCPUs (AMD EPYC).", "HSE06 Fermi surface, in the DFT code (12 atoms): 118 s on 16 vCPUs (AMD EPYC).", "HSE06 Fermi surface after a search for lower electronic states, in the DFT code (12 atoms): 1,390 s on 16 vCPUs (AMD EPYC)."]}